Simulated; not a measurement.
{"series": "A free film of wurtzite (P6₃mc) GaN with (0001) faces, in a 2×2 cell, at its crystal's own lattice, with 1 × (N³⁻ added on the polarisation's positive face and N³⁻ taken off on its negative one) in the cell", "what_changes": "the thickness", "about": "These values are gathered from the members' own records, and the series may have further members that aren't given here. A pair of members is compared in the methods that have both. The methods disagree on it if two put it in opposite orders, each by more than any stated margin, and it's otherwise too close to tell if one is within that margin. Signs are counted likewise. A percentage is null where the mean size is within the margin. Agreement between methods doesn't show that they're right.", "quantities": [{"quantity": "the mean surface energy of its two faces, in J/m²", "methods_and_checks": ["Single points, in VASP unless another code is named, on r²SCAN+rVV10 structures that the learned potential PET-MAD searched, at 0 K with static nuclei. One-shot HSE06 is HSE06's energy and levels on r²SCAN+rVV10's orbitals, without self-consistency. It hasn't been checked against measurements. A search with twice the effort, from another seed, found a lower form, by over 0.02 J/m², in 3 of 34 films with an ending or moved ions that keep their phase. The largest gain was 0.09 J/m², or 8% of their mean surface energy. The records give the forms so found, but a film with no such start may have missed as much."], "members": [{"member": "2 layers", "note": "It has left its phase, as it was cut. DFT relaxed no start in that phase."}, {"member": "3 layers", "note": "The gap of the film is closed in r²SCAN+rVV10, so electrons may have moved between its faces or into empty states. Its k-mesh is then too coarse, so its energies and the vacuum's step are unsure, and no band edge is given. Its polar shift is only rough, and can be off by up to 40% of the crystal's. It's taken from its middle cations' bonded anions alone, as the film is too thin or too rearranged for their whole cages.", "r²SCAN+rVV10": 2.995, "r²SCAN": 2.769, "PBEsol": 2.612, "LDA": 2.807}, {"member": "4 layers", "note": "The gap of the film is closed in r²SCAN+rVV10, so electrons may have moved between its faces or into empty states. Its k-mesh is then too coarse, so its energies and the vacuum's step are unsure, and no band edge is given. Its polar shift is only rough, and can be off by up to 40% of the crystal's. It's taken from its middle cations' bonded anions alone, as the film is too thin or too rearranged for their whole cages.", "r²SCAN+rVV10": 3.018, "r²SCAN": 2.789, "PBEsol": 2.633, "LDA": 2.827}, {"member": "6 layers", "note": "The gap of the film is closed in r²SCAN+rVV10, so electrons may have moved between its faces or into empty states. Its k-mesh is then too coarse, so its energies and the vacuum's step are unsure, and no band edge is given.", "r²SCAN+rVV10": 3.034, "r²SCAN": 2.801, "PBEsol": 2.645, "LDA": 2.838}, {"member": "10 layers", "note": "The gap of the film is closed in r²SCAN+rVV10, so electrons may have moved between its faces or into empty states. Its k-mesh is then too coarse, so its energies and the vacuum's step are unsure, and no band edge is given.", "r²SCAN+rVV10": 3.041, "r²SCAN": 2.81, "PBEsol": 2.653, "LDA": 2.841}], "agreement": {"margin": 0.02, "all methods": {"on_each_member's_sign": {"agree": 4, "disagree": 0}, "on_each_pair's_order": {"agree": 2, "disagree": 0, "too_close_to_tell": 4}}, "r²SCAN against r²SCAN+rVV10": {"on_each_member's_sign": {"agree": 4, "disagree": 0}, "on_each_pair's_order": {"agree": 3, "disagree": 0, "too_close_to_tell": 3}, "mean_difference": -0.23, "mean_absolute_difference_as_percent_of_the_mean_size": 7.6, "mean_absolute_difference_in_changes_between_members_as_percent_of_their_mean_size": 14.9}, "PBEsol against r²SCAN+rVV10": {"on_each_member's_sign": {"agree": 4, "disagree": 0}, "on_each_pair's_order": {"agree": 3, "disagree": 0, "too_close_to_tell": 3}, "mean_difference": -0.386, "mean_absolute_difference_as_percent_of_the_mean_size": 12.8, "mean_absolute_difference_in_changes_between_members_as_percent_of_their_mean_size": 13.6}, "LDA against r²SCAN+rVV10": {"on_each_member's_sign": {"agree": 4, "disagree": 0}, "on_each_pair's_order": {"agree": 2, "disagree": 0, "too_close_to_tell": 4}, "mean_difference": -0.194, "mean_absolute_difference_as_percent_of_the_mean_size": 6.4, "mean_absolute_difference_in_changes_between_members_as_percent_of_their_mean_size": 26.6}}}, {"quantity": "the film's energy over the compound's usual crystal, in meV per cation", "methods_and_checks": ["Single points, in VASP unless another code is named, on r²SCAN+rVV10 structures that the learned potential PET-MAD searched, at 0 K with static nuclei. One-shot HSE06 is HSE06's energy and levels on r²SCAN+rVV10's orbitals, without self-consistency. It hasn't been checked against measurements. A search with twice the effort, from another seed, found a lower form, by over 0.02 J/m², in 3 of 34 films with an ending or moved ions that keep their phase. The largest gain was 0.09 J/m², or 8% of their mean surface energy. The records give the forms so found, but a film with no such start may have missed as much."], "members": [{"member": "2 layers", "note": "It has left its phase, as it was cut. DFT relaxed no start in that phase.", "r²SCAN+rVV10": 1411.1, "r²SCAN": 1293.2, "PBEsol": 1230.6, "LDA": 1341.9, "one-shot HSE06": 1257.3, "HSE06": 1252.9}, {"member": "3 layers", "note": "The gap of the film is closed in r²SCAN+rVV10, so electrons may have moved between its faces or into empty states. Its k-mesh is then too coarse, so its energies and the vacuum's step are unsure, and no band edge is given. Its polar shift is only rough, and can be off by up to 40% of the crystal's. It's taken from its middle cations' bonded anions alone, as the film is too thin or too rearranged for their whole cages.", "r²SCAN+rVV10": 1094.5, "r²SCAN": 1012.1, "PBEsol": 954.6, "LDA": 1026.0}, {"member": "4 layers", "note": "The gap of the film is closed in r²SCAN+rVV10, so electrons may have moved between its faces or into empty states. Its k-mesh is then too coarse, so its energies and the vacuum's step are unsure, and no band edge is given. Its polar shift is only rough, and can be off by up to 40% of the crystal's. It's taken from its middle cations' bonded anions alone, as the film is too thin or too rearranged for their whole cages.", "r²SCAN+rVV10": 827.4, "r²SCAN": 764.5, "PBEsol": 721.6, "LDA": 774.9}, {"member": "6 layers", "note": "The gap of the film is closed in r²SCAN+rVV10, so electrons may have moved between its faces or into empty states. Its k-mesh is then too coarse, so its energies and the vacuum's step are unsure, and no band edge is given.", "r²SCAN+rVV10": 554.3, "r²SCAN": 511.9, "PBEsol": 483.4, "LDA": 518.7}, {"member": "10 layers", "note": "The gap of the film is closed in r²SCAN+rVV10, so electrons may have moved between its faces or into empty states. Its k-mesh is then too coarse, so its energies and the vacuum's step are unsure, and no band edge is given.", "r²SCAN+rVV10": 333.5, "r²SCAN": 308.0, "PBEsol": 290.9, "LDA": 311.5}], "agreement": {"margin": 3.0, "all methods": {"on_each_member's_sign": {"agree": 5, "disagree": 0}, "on_each_pair's_order": {"agree": 10, "disagree": 0}}, "r²SCAN against r²SCAN+rVV10": {"on_each_member's_sign": {"agree": 5, "disagree": 0}, "on_each_pair's_order": {"agree": 10, "disagree": 0}, "mean_difference": -66.2, "mean_absolute_difference_as_percent_of_the_mean_size": 7.8, "mean_absolute_difference_in_changes_between_members_as_percent_of_their_mean_size": 8.3}, "PBEsol against r²SCAN+rVV10": {"on_each_member's_sign": {"agree": 5, "disagree": 0}, "on_each_pair's_order": {"agree": 10, "disagree": 0}, "mean_difference": -108.0, "mean_absolute_difference_as_percent_of_the_mean_size": 12.8, "mean_absolute_difference_in_changes_between_members_as_percent_of_their_mean_size": 12.8}, "LDA against r²SCAN+rVV10": {"on_each_member's_sign": {"agree": 5, "disagree": 0}, "on_each_pair's_order": {"agree": 10, "disagree": 0}, "mean_difference": -49.6, "mean_absolute_difference_as_percent_of_the_mean_size": 5.9, "mean_absolute_difference_in_changes_between_members_as_percent_of_their_mean_size": 4.7}}}, {"quantity": "the mean surface stress, in N/m", "methods_and_checks": ["Single points, in VASP unless another code is named, on r²SCAN+rVV10 structures that the learned potential PET-MAD searched, at 0 K with static nuclei. One-shot HSE06 is HSE06's energy and levels on r²SCAN+rVV10's orbitals, without self-consistency. It hasn't been checked against measurements. A search with twice the effort, from another seed, found a lower form, by over 0.02 J/m², in 3 of 34 films with an ending or moved ions that keep their phase. The largest gain was 0.09 J/m², or 8% of their mean surface energy. The records give the forms so found, but a film with no such start may have missed as much."], "members": [{"member": "2 layers", "note": "It has left its phase, as it was cut. DFT relaxed no start in that phase."}, {"member": "3 layers", "note": "The gap of the film is closed in r²SCAN+rVV10, so electrons may have moved between its faces or into empty states. Its k-mesh is then too coarse, so its energies and the vacuum's step are unsure, and no band edge is given. Its polar shift is only rough, and can be off by up to 40% of the crystal's. It's taken from its middle cations' bonded anions alone, as the film is too thin or too rearranged for their whole cages.", "r²SCAN+rVV10": -0.32}, {"member": "4 layers", "note": "The gap of the film is closed in r²SCAN+rVV10, so electrons may have moved between its faces or into empty states. Its k-mesh is then too coarse, so its energies and the vacuum's step are unsure, and no band edge is given. Its polar shift is only rough, and can be off by up to 40% of the crystal's. It's taken from its middle cations' bonded anions alone, as the film is too thin or too rearranged for their whole cages.", "r²SCAN+rVV10": -0.4}, {"member": "6 layers", "note": "The gap of the film is closed in r²SCAN+rVV10, so electrons may have moved between its faces or into empty states. Its k-mesh is then too coarse, so its energies and the vacuum's step are unsure, and no band edge is given.", "r²SCAN+rVV10": -0.52}, {"member": "10 layers", "note": "The gap of the film is closed in r²SCAN+rVV10, so electrons may have moved between its faces or into empty states. Its k-mesh is then too coarse, so its energies and the vacuum's step are unsure, and no band edge is given.", "r²SCAN+rVV10": -0.64}]}, {"quantity": "the vacuum's level beside the polarisation's negative face, over that beside its positive one, in eV", "methods_and_checks": ["Single points, in VASP unless another code is named, on r²SCAN+rVV10 structures that the learned potential PET-MAD searched, at 0 K with static nuclei. One-shot HSE06 is HSE06's energy and levels on r²SCAN+rVV10's orbitals, without self-consistency. It hasn't been checked against measurements. A search with twice the effort, from another seed, found a lower form, by over 0.02 J/m², in 3 of 34 films with an ending or moved ions that keep their phase. The largest gain was 0.09 J/m², or 8% of their mean surface energy. The records give the forms so found, but a film with no such start may have missed as much."], "members": [{"member": "2 layers", "note": "It has left its phase, as it was cut. DFT relaxed no start in that phase.", "r²SCAN+rVV10": 0.43, "r²SCAN": 0.43, "PBEsol": 0.35, "LDA": 0.35}, {"member": "3 layers", "note": "The gap of the film is closed in r²SCAN+rVV10, so electrons may have moved between its faces or into empty states. Its k-mesh is then too coarse, so its energies and the vacuum's step are unsure, and no band edge is given. Its polar shift is only rough, and can be off by up to 40% of the crystal's. It's taken from its middle cations' bonded anions alone, as the film is too thin or too rearranged for their whole cages.", "r²SCAN+rVV10": 0.69, "r²SCAN": 0.69, "PBEsol": 0.72, "LDA": 0.74}, {"member": "4 layers", "note": "The gap of the film is closed in r²SCAN+rVV10, so electrons may have moved between its faces or into empty states. Its k-mesh is then too coarse, so its energies and the vacuum's step are unsure, and no band edge is given. Its polar shift is only rough, and can be off by up to 40% of the crystal's. It's taken from its middle cations' bonded anions alone, as the film is too thin or too rearranged for their whole cages.", "r²SCAN+rVV10": 0.74, "r²SCAN": 0.76, "PBEsol": 0.73, "LDA": 0.76}, {"member": "6 layers", "note": "The gap of the film is closed in r²SCAN+rVV10, so electrons may have moved between its faces or into empty states. Its k-mesh is then too coarse, so its energies and the vacuum's step are unsure, and no band edge is given.", "r²SCAN+rVV10": 1.1, "r²SCAN": 1.12, "PBEsol": 1.01, "LDA": 1.05}, {"member": "10 layers", "note": "The gap of the film is closed in r²SCAN+rVV10, so electrons may have moved between its faces or into empty states. Its k-mesh is then too coarse, so its energies and the vacuum's step are unsure, and no band edge is given.", "r²SCAN+rVV10": 1.02, "r²SCAN": 1.1, "PBEsol": 1.19, "LDA": 1.2}], "agreement": {"margin": 0.05, "all methods": {"on_each_member's_sign": {"agree": 5, "disagree": 0}, "on_each_pair's_order": {"agree": 8, "disagree": 1, "too_close_to_tell": 1}}, "r²SCAN against r²SCAN+rVV10": {"on_each_member's_sign": {"agree": 5, "disagree": 0}, "on_each_pair's_order": {"agree": 8, "disagree": 0, "too_close_to_tell": 2}, "mean_difference": 0.024, "mean_absolute_difference_as_percent_of_the_mean_size": 3.0, "mean_absolute_difference_in_changes_between_members_as_percent_of_their_mean_size": 10.8}, "PBEsol against r²SCAN+rVV10": {"on_each_member's_sign": {"agree": 5, "disagree": 0}, "on_each_pair's_order": {"agree": 8, "disagree": 1, "too_close_to_tell": 1}, "mean_difference": 0.004, "mean_absolute_difference_as_percent_of_the_mean_size": 9.5, "mean_absolute_difference_in_changes_between_members_as_percent_of_their_mean_size": 37.7}, "LDA against r²SCAN+rVV10": {"on_each_member's_sign": {"agree": 5, "disagree": 0}, "on_each_pair's_order": {"agree": 8, "disagree": 1, "too_close_to_tell": 1}, "mean_difference": 0.024, "mean_absolute_difference_as_percent_of_the_mean_size": 9.5, "mean_absolute_difference_in_changes_between_members_as_percent_of_their_mean_size": 37.1}}}, {"quantity": "the polar shift in the film's middle, as a percentage of the crystal's", "methods_and_checks": ["Single points, in VASP unless another code is named, on r²SCAN+rVV10 structures that the learned potential PET-MAD searched, at 0 K with static nuclei. One-shot HSE06 is HSE06's energy and levels on r²SCAN+rVV10's orbitals, without self-consistency. It hasn't been checked against measurements. A search with twice the effort, from another seed, found a lower form, by over 0.02 J/m², in 3 of 34 films with an ending or moved ions that keep their phase. The largest gain was 0.09 J/m², or 8% of their mean surface energy. The records give the forms so found, but a film with no such start may have missed as much."], "members": [{"member": "2 layers", "note": "It has left its phase, as it was cut. DFT relaxed no start in that phase."}, {"member": "3 layers", "note": "The gap of the film is closed in r²SCAN+rVV10, so electrons may have moved between its faces or into empty states. Its k-mesh is then too coarse, so its energies and the vacuum's step are unsure, and no band edge is given. Its polar shift is only rough, and can be off by up to 40% of the crystal's. It's taken from its middle cations' bonded anions alone, as the film is too thin or too rearranged for their whole cages."}, {"member": "4 layers", "note": "The gap of the film is closed in r²SCAN+rVV10, so electrons may have moved between its faces or into empty states. Its k-mesh is then too coarse, so its energies and the vacuum's step are unsure, and no band edge is given. Its polar shift is only rough, and can be off by up to 40% of the crystal's. It's taken from its middle cations' bonded anions alone, as the film is too thin or too rearranged for their whole cages."}, {"member": "6 layers", "note": "The gap of the film is closed in r²SCAN+rVV10, so electrons may have moved between its faces or into empty states. Its k-mesh is then too coarse, so its energies and the vacuum's step are unsure, and no band edge is given.", "r²SCAN+rVV10": 97.0}, {"member": "10 layers", "note": "The gap of the film is closed in r²SCAN+rVV10, so electrons may have moved between its faces or into empty states. Its k-mesh is then too coarse, so its energies and the vacuum's step are unsure, and no band edge is given.", "r²SCAN+rVV10": 98.0}]}, {"quantity": "the energy of the change from the bare film, in eV for each pair of charges", "methods_and_checks": ["Single points, in VASP unless another code is named, on r²SCAN+rVV10 structures that the learned potential PET-MAD searched, at 0 K with static nuclei. One-shot HSE06 is HSE06's energy and levels on r²SCAN+rVV10's orbitals, without self-consistency. It hasn't been checked against measurements. A search with twice the effort, from another seed, found a lower form, by over 0.02 J/m², in 3 of 34 films with an ending or moved ions that keep their phase. The largest gain was 0.09 J/m², or 8% of their mean surface energy. The records give the forms so found, but a film with no such start may have missed as much."], "members": [{"member": "6 layers", "note": "The gap of the film is closed in r²SCAN+rVV10, so electrons may have moved between its faces or into empty states. Its k-mesh is then too coarse, so its energies and the vacuum's step are unsure, and no band edge is given.", "r²SCAN+rVV10": -2.073, "r²SCAN": -2.171, "PBEsol": -1.926, "LDA": -1.685}, {"member": "10 layers", "note": "The gap of the film is closed in r²SCAN+rVV10, so electrons may have moved between its faces or into empty states. Its k-mesh is then too coarse, so its energies and the vacuum's step are unsure, and no band edge is given.", "r²SCAN+rVV10": -2.303, "r²SCAN": -2.4, "PBEsol": -2.137, "LDA": -1.919}], "agreement": {"margin": 0.03, "all methods": {"on_each_member's_sign": {"agree": 2, "disagree": 0}, "on_each_pair's_order": {"agree": 1, "disagree": 0}}, "r²SCAN against r²SCAN+rVV10": {"on_each_member's_sign": {"agree": 2, "disagree": 0}, "on_each_pair's_order": {"agree": 1, "disagree": 0}, "mean_difference": -0.0975, "mean_absolute_difference_as_percent_of_the_mean_size": 4.5, "mean_absolute_difference_in_changes_between_members_as_percent_of_their_mean_size": 0.4}, "PBEsol against r²SCAN+rVV10": {"on_each_member's_sign": {"agree": 2, "disagree": 0}, "on_each_pair's_order": {"agree": 1, "disagree": 0}, "mean_difference": 0.156, "mean_absolute_difference_as_percent_of_the_mean_size": 7.2, "mean_absolute_difference_in_changes_between_members_as_percent_of_their_mean_size": 8.3}, "LDA against r²SCAN+rVV10": {"on_each_member's_sign": {"agree": 2, "disagree": 0}, "on_each_pair's_order": {"agree": 1, "disagree": 0}, "mean_difference": 0.386, "mean_absolute_difference_as_percent_of_the_mean_size": 17.6, "mean_absolute_difference_in_changes_between_members_as_percent_of_their_mean_size": 1.7}}}]}